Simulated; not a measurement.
{"title": "Diffusion of Ag through Pd₂Si, as an interstitial", "series": ["Ag in silicides, between the sites", "Guests in Pd₂Si, between the sites"], "method": "Plane-wave PAW DFT in our DFT code, in a neutral periodic cell of the ideal crystal, of fixed size, at 0 K, with no zero-point energy or spin–orbit coupling. The learned potentials PET-MAD-S 1.6 and PET-OMat-S 1.0 proposed starting structures, and give none of the values. r²SCAN relaxed them with quicker settings: a 2×2×2 k-mesh, a smearing of 0.2 eV, coarser grids, larger cores for a host's late metals, and plane waves that fade out around 390 eV. r²SCAN's energies are single points at those structures, on a 6×6×5 mesh (interpolated from a coarser one) with that cutoff at 450 eV and a search for lower electronic and magnetic states, and are extrapolated from a smearing of 0.1 eV to none. PBEsol, RPBE and optB86b-vdW gave single points on the coarse mesh, with spin only where r²SCAN has moments and with those structures stretched to each one's own lattice, and take r²SCAN's correction for the mesh.", "search": "As the barrier was high, each potential first led a narrow search of its own. Since a low form had been set aside, a wider search let a displaced atom go about 5.5 Å from the guest, in place of 4.7. That one isn't kept. In the one that is, the potential found 11 forms and tried 85 paths between them. Over all the searches, r²SCAN made 58 relaxations, screened the saddles that could matter by single points, and made 27 climbing-image elastic bands, from bent starts. No saddle's vibrations were calculated. The search lets the guest push out a host atom that stays near, but adds no other defect to the ideal crystal. This is diffusion through the perfect lattice, while in a real film grain boundaries are often much faster.", "definitions": "The migration barrier is the highest saddle of the lowest path found on which the guest can travel without end, over the defect's lowest form. The highest saddle over the guest's own element is the solution energy plus the barrier. The guest comes from face-centred cubic Ag. A relaxation volume is by how much the defect would swell the crystal at a fixed shape (which the bulk modulus also assumes), and directions are on the conventional cell's three axes.", "known_errors": "Interstitials' barriers in compounds haven't been checked against measurements. In tests, a final mesh 1.6 times as dense moved 9 barriers by 0.01 eV on average (0.4% of their size, and 0.03 eV at most), and 21 vacancies' formation energies by 0.03 eV on average (1.4% of their size, and 0.13 eV at most). Cells of twice the size moved 14 barriers by 0.09 eV on average (3.0% of their size, and 0.39 eV at most), and 12 vacancies' formation energies by 0.07 eV on average (2.3% of their size, and 0.29 eV at most). VASP in our DFT code's place moved 7 barriers by 0.01 eV on average (0.3% of their size, and 0.02 eV at most), and 4 vacancies' formation energies by 0.01 eV on average (0.3% of their size, and 0.02 eV at most). The search can miss a lower path or form. Of 53 routes that a test searched again, twice as hard and with other potentials, 4 ended with a saddle or a resting form over 0.1 eV lower, and 2 with one that much higher, by up to 23% of the barrier. ", "doubts": ["Some of these results are doubtful; see the notes after them."], "host": {"name": "Pd₂Si", "structure": "Fe₂P type", "space_group": "P-62m (189)", "r²SCAN lattice constants, Å": [6.468, 6.468, 3.505], "r²SCAN bulk modulus, GPa": 194, "supercell": "108 sites, at least 11.2 Å from their images", "formation energy, eV per atom": {"r²SCAN": -0.69, "PBEsol": -0.76, "RPBE": -0.66, "optB86b-vdW": -0.67}, "r²SCAN mean Bader charges, e": {"Pd": -0.38, "Si": 0.77}, "r²SCAN chemical potentials, in eV from the pure elements'": {"Pd-rich": {"Pd": 0.0, "Si": -2.08}, "Si-rich": {"Pd": -1.04, "Si": 0.0}}}, "values": {"migration barrier, eV": {"r²SCAN": 3.32, "PBEsol": 3.57, "RPBE": 3.02, "optB86b-vdW": 3.39}, "solution energy, eV": {"r²SCAN": 0.88, "PBEsol": 1.05, "RPBE": 0.84, "optB86b-vdW": 0.98}, "highest saddle over the guest's own element, eV": {"r²SCAN": 4.2, "PBEsol": 4.63, "RPBE": 3.86, "optB86b-vdW": 4.36}, "directions": "That barrier is for travel within the (0 0 1) plane or any equivalent.", "migration barrier in all three dimensions (an upper bound), eV": {"r²SCAN": 3.41, "PBEsol": 3.67, "RPBE": 3.15, "optB86b-vdW": 3.39}, "agreement": "r²SCAN, PBEsol, RPBE and optB86b-vdW put the migration barrier from 3.02 to 3.57 eV, a spread of 17% of r²SCAN's value."}, "rates": {"about": "Each is log₁₀ of a rate in s⁻¹, as ν exp(−E/kT) with that functional's energy. ν is 2.9 THz, the frequency in a sine-shaped well of the limiting hop's r²SCAN height, length and mass. That leaves out the entropy and the number of equivalent hops, which can add two or more decades, and an error of 0.1 eV is 0.75 decades at 400 °C.", "one interstitial's passages over the highest saddle": {"100 °C": {"r²SCAN": -32.4, "PBEsol": -35.8, "RPBE": -28.3, "optB86b-vdW": -33.3}, "400 °C": {"r²SCAN": -12.4, "PBEsol": -14.3, "RPBE": -10.2, "optB86b-vdW": -12.9}, "800 °C": {"r²SCAN": -3.1, "PBEsol": -4.3, "RPBE": -1.7, "optB86b-vdW": -3.4}}}, "the lowest form, in r²SCAN": {"form": "The guest lies off the sites, 1.75 Å from the nearest. Empty or shared sites: Si (1.8 Å from the guest), Si (1.8 Å from the guest). An atom of Si (2.6 Å from the guest) lies off the sites, 2.39 Å from an atom of Pd. An atom of Si (2.6 Å from the guest) lies off the sites, 2.39 Å from an atom of Pd.", "guest's nearest atoms' distances, Å": {"Si": [2.55, 2.55], "Pd": [2.61, 2.61, 2.61, 2.91, 2.91, 2.92, 2.92, 2.92, 2.92]}, "guest's Bader charge, e": -0.05, "guest's Bader volume, Å³": 15.4, "guest's moment, μB": 0.0, "relaxation volume, Å³": 20.1, "atoms around the guest (x y z from it, Å)": "Si 0.01 0.00 2.55; Si 0.01 0.00 -2.55; Pd -1.84 1.85 0.00; Pd 2.52 0.68 0.00; Pd -0.66 -2.52 0.00; Pd -2.27 -0.40 1.78; Pd -2.27 -0.40 -1.78; Pd 0.79 2.18 1.78; Pd 0.79 2.18 -1.78; Pd 1.50 -1.76 1.78; Pd 1.50 -1.76 -1.78"}, "the highest saddle, in r²SCAN": {"on a hop in which": "the guest moves 2.96 Å, an atom of Pd moves 2.44 Å and an atom of Pd moves 1.82 Å", "guest's nearest atoms' distances, Å": {"Si": [2.49, 2.66], "Pd": [2.55, 2.57, 2.69, 2.71, 2.72, 2.77]}, "guest's Bader charge, e": 0.0, "guest's Bader volume, Å³": 16.0, "guest's moment, μB": 0.0, "relaxation volume, Å³": 34.7, "atoms around the guest (x y z from it, Å)": "Si 0.51 -0.33 2.42; Pd -1.52 -1.76 -1.04; Pd -0.51 2.31 -1.01; Si 0.22 0.05 -2.65; Pd 2.49 -0.46 -0.90; Pd -1.00 1.32 2.15; Pd 1.11 -2.26 1.04; Pd 1.74 1.88 1.04; Pd -2.12 0.48 -2.60; Pd -1.46 -1.59 2.61"}, "path": {"about": "Energies here are r²SCAN's with the quicker settings, over form A, which is the lowest with the final ones. These hops can be repeated without end, and each round advances the guest by 3.23 Å along [0 1 0] on average.", "forms": {"A": {"energy, eV": 0.0, "form": "The guest lies off the sites, 1.75 Å from the nearest. Empty or shared sites: Si (1.8 Å from the guest), Si (1.8 Å from the guest). An atom of Si (2.6 Å from the guest) lies off the sites, 2.39 Å from an atom of Pd. An atom of Si (2.6 Å from the guest) lies off the sites, 2.39 Å from an atom of Pd."}, "B": {"energy, eV": 0.9, "form": "The guest is on a site of Pd, 0.16 Å from its centre. An atom of Pd (4.6 Å from the guest) lies off the sites, 2.4 Å from an atom of Si."}, "C": {"energy, eV": 0.79, "form": "The guest is on a site of Pd, 0.12 Å from its centre. Empty or shared site: Si (2.3 Å from the guest). An atom of Si (2.6 Å from the guest) lies off the sites, 2.37 Å from an atom of Pd. An atom of Pd (2.8 Å from the guest) lies off the sites, 2.41 Å from an atom of Si."}}, "hops": [{"from": "A", "to": "B", "in which": "the guest moves 2.96 Å, an atom of Pd moves 2.44 Å and an atom of Pd moves 1.82 Å", "top, eV": 3.38}, {"from": "B", "to": "C", "in which": "an atom of Pd moves 1.41 Å and an atom of Pd moves 1.39 Å", "top, eV": 1.08}, {"from": "C", "to": "C", "in which": "an atom of Pd moves 1.42 Å and an atom of Pd moves 1.42 Å", "top, eV": 1.05}, {"from": "C", "to": "B", "in which": "an atom of Pd moves 1.41 Å and an atom of Pd moves 1.39 Å", "top, eV": 1.08}, {"from": "B", "to": "A", "in which": "the guest moves 2.96 Å, an atom of Pd moves 2.44 Å and an atom of Pd moves 1.82 Å", "top, eV": 3.38}]}, "notes_on_the_results": {"doubts": ["With the highest saddle the whole cell distorts (its far half by 0.14 Å), so that energy may depend much on the cell's size."]}, "run_times": ["r²SCAN relaxation of the perfect supercell, in our DFT code (108 atoms): 83 s on 16 vCPUs (AMD EPYC).", "r²SCAN single points at the full cutoff, on the fine mesh with a search for lower electronic states, and on the coarse mesh, in our DFT code, 4 runs (108 to 109 atoms): 28 to 34 s each on one H100.", "single points in PBEsol, RPBE, optB86b-vdW, in our DFT code, 2 runs (108 to 109 atoms): 11 to 24 s each on one H100.", "relaxations of a reference crystal or molecule in each functional, in our DFT code, 8 runs (1 to 9 atoms): 6 to 83 s each on 8 vCPUs (AMD EPYC, Intel Xeon).", "a search for forms and paths with the learned potential PET-OMat-S 1.0, which only proposes structures, 2 runs (109 atoms): 983 to 1,906 s each on 8 vCPUs (AMD EPYC, Intel Xeon).", "a stretch of the search for the lowest path, which is many r²SCAN relaxations and elastic bands, in our DFT code, 3 runs (109 atoms): 266 to 451 s each on one H100.", "a search for forms and paths with the learned potential PET-MAD-S 1.6, which only proposes structures (109 atoms): 3,208 s on 8 vCPUs (AMD EPYC)."]}